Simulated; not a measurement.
{"formula": "Sr2NAt", "space_group": "R-3m", "property": "effective masses", "method": {"name": "r²SCAN+rVV10 without spin–orbit coupling or phonons, as the bare bands' conductivity masses, averaged over each edge's carriers at 300 K", "program": "The DFT code and BoltzTraP2 26.3.1"}, "notes": ["A carrier's mass is the harmonic mean over directions.", "The distance to the next band is the least at one k-point, among the states within 0.1 eV of the edge.", "Spin–orbit coupling on its heavy atoms can change the masses markedly.", "Values are capped at 50 mₑ. A heavier mass is only rough, and the interpolation's noise can make it far too light.", "Coordinates of k are in the reciprocal axes of the conventional cell.", "The remaining notes are on the crystal's structure and ground state.", "Nearly all the compounds of At from which the hull is built are copies of like elements' compounds, so a missing competing phase is likelier than usual.", "Spin–orbit coupling, left out unless a result names it, is strong in At. In our r²SCAN tests it raised four astatides' formation energies by 0.2 eV per At atom, lowered KAtF₄'s by as much, and narrowed the astatides' gaps by up to 0.9 eV.", "The gap in r²SCAN+rVV10 is typically 20 to 30% too narrow, by our tests.", "With spin–orbit coupling a gap in r²SCAN+rVV10 is usually too narrow, so it needn't be nearer the real one than the gap without."], "caution": "Some of these results are doubtful; see the notes after them.", "structure": {"cell": {"a": 4.03, "c": 23.594}, "sites": [["Sr", "6c", 0, 0, 0.2781], ["N", "3a", 0, 0, 0], ["At", "3b", 0, 0, 0.5]], "relaxed_in": "r²SCAN+rVV10", "starting_structure": "a guess, made by putting other elements into another crystal's structure, with its cell estimated from like compounds, by learned potentials and a fit to DFT's volumes"}, "values": {"electron_mass_mₑ": 0.23, "electron_masses_by_direction_mₑ": {"in the ab plane": 0.26, "along c": 0.18}, "electron_density_of_states_mass_mₑ": 0.22, "effective_density_of_conduction_states_at_300_K_per_cm3": 2.7e+18, "conduction_bottom_at": "Γ", "distance_to_the_next_conduction_band_eV": 2.05, "hole_mass_mₑ": 9.6, "hole_masses_by_direction_mₑ": {"in the ab plane": 6.7, "along c": "over 50"}, "hole_density_of_states_mass_mₑ": 23, "effective_density_of_valence_states_at_300_K_per_cm3": 2.7e+21, "valence_top_at": "zone-boundary point k = (0, 0.5, 1)", "distance_to_the_next_valence_band_eV": 0.0}, "ground_state": {"method": "r²SCAN+rVV10", "program": "dft", "energy_above_hull_meV_per_atom": 0, "magnetic_order": "none"}, "notes_on_the_results": {"notes": ["Holes, whose edge lies at the zone-boundary point k = (0, 0.5, 1): 6.69 mₑ in the ab plane and 74 along c, with a harmonic mean of 9.60. Their density-of-states mass, with all bands and valleys, is 22.9 mₑ. At the edge's own wavevector, the next band lies 0.05 eV lower. Among the states within 0.1 eV of the edge, that vertical distance falls to zero.", "With spin–orbit coupling the valence top is at Γ, so the holes' masses may differ from these."], "on_the_method": {"known_error": "We have no test on bands as narrow as its holes', whose masses depend strongly on the functional, and whose real carriers often hop as small polarons."}}, "run_times": {"this_property": ["r²SCAN+rVV10 single point with band energies, 6 runs (4 atoms, 100 k-points): from 8 s (bands at 58 k-points) to 17 s (bands at 320 k-points) on 4 vCPUs (AMD EPYC), summing to 74 s.", "BoltzTraP2, band interpolation and Boltzmann transport (4 atoms, 3 bands, 398 irreducible k-points): 28 s on 4 vCPUs (Intel Xeon).", "Together these used 6.8 vCPU-minutes."]}}